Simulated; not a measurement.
{"material": "Fm-3m TiC(100) on P6₃cm YInO₃(10-10)", "family": "metals on semiconductors and insulators", "design": {"substrate": "YInO3", "film": "TiC", "fit": 1}, "method": "One abrupt interface between two stoichiometric slabs in vacuum, at 0 K, with the film strained to the substrate. Indices are on the axes of each space group's standard setting. Each crystal was relaxed beforehand in r²SCAN+rVV10 in VASP. The learned potential PET-MAD ranked its faces and endings, and with D3 chose the arrangement, and but for magnetic metals and some other magnets set the film's thinning and inner displacements and each slab's far face, which DFT holds as they are. r²SCAN+rVV10 in our DFT code (PAW, 480 eV, dipole correction) relaxed up to 6 Å on each side of the interface, and the same atoms of each slab alone, for up to three pairs of endings. The values are those of the pair with the highest work of separation less the cost of its two cuts, which is the potential's less what the bare slabs gain in DFT. Band edges are those of the unstrained bulk crystals in HSE06, plus any spin–orbit shift from r²SCAN in VASP, lined up by the atoms' potentials in each slab's middle, and followed to the interface along any field there.", "check_against_measurements": {"summary": "The barriers were compared with published measurements on 249 pairs, whatever face was measured and with a pair's two barriers related by its measured gap, and were 0.45 eV off for electrons and 0.53 for holes (root mean square), with the largest misses on wide gaps. Their differences between two substrates under one metal beat predicting none, though for electrons only narrowly without the gaps of over 5 eV, but those between two metals on one substrate didn't: they were 0.44 eV off against 0.38, though 70% of those measured at 0.2 eV or more had the right sign. The works were compared with those of 62 pairs, mostly from liquid drops on ceramics or glass and then raised by 28% (the median by which the solid metals' calculated surface energies exceed their liquids' measured surface tensions), and were 0.76 J/m² too high on average, most of all on nitrides, SiC and diamond, and their differences were worse than predicting none (1.04 against 0.54 J/m²). The dipole is unchecked. Where two metals' barriers were calculated to differ by 0.65 eV or more, the measured difference was typically a third of that, so a ranking of metals is the calculation's, and may not hold in real contacts. The 25 electron barriers that were calculated at 0.6 eV or less, with 1.5 eV or more for holes, were 0.5 eV too low on average. About a fifth of the library was added after this comparison: most of its magnets, ordered alloys and semimetals, every crystal of over 24 atoms, and those with Pr, Nd or a noble gas. Eleven electron barriers with those metals, seven of them Cr's, were then 0.77 eV off, or 0.43 without Cr on BN, which was 2.2 eV too low. Three more were stopped unfinished.", "properties": {"electron barrier": {"bar": "missed, with an error in a change of substrate of 0.63 eV, against a bar of 0.40 and 1.31 for predicting no change", "least_change_taken_as_resolved": "0.65 eV"}, "hole barrier": {"bar": "missed, with an error in a change of substrate of 0.80 eV, against a bar of 0.40 and 1.71 for predicting no change", "least_change_taken_as_resolved": "0.8 eV"}}, "failed": {"a barrier's change between two metals on one substrate": "an error of 0.44 eV, against a bar of 0.40 and 0.38 for predicting no change", "work of separation": "an error in a change of 1.04 J/m², against a bar of 0.45 and 0.54 for predicting no change"}}, "warnings": ["Only those faces of YInO₃ that have small cells were tried, so it may have one of lower energy.", "Nothing tests how far the two crystals would react in time, or whether this interface could be grown. Other faces, endings or oxygen contents can give very different values."], "caution": "Some of these results are doubtful; see the notes after them.", "substrate": {"formula": "YInO3", "space_group": "P6_3cm", "lattice_lengths_A": [6.275, 6.275, 12.263], "face": "(10-10)", "cells_in_the_ending": 1, "outer_planes_before_relaxing": "Y₂In₂O₄, O₂ at 0.3 Å, Y₂In₂O₆ at 2.0 Å", "on_the_relaxed_bare_face": "each element's outermost atom lies at a depth of 0.0 Å for O, 0.2 Å for In and 0.3 Å for Y", "hse06_gap_eV": 3.57, "r2scan_rvv10_gap_without_spin_orbit_coupling_eV": 2.59, "spin_orbit_coupling_included": true, "bare_ionisation_energy_eV": 6.46, "bare_electron_affinity_eV": 2.89}, "film": {"formula": "TiC", "space_group": "Fm-3m", "lattice_lengths_A": [4.326, 4.326, 4.326], "face": "(100)", "cells_in_the_ending": 1, "outer_planes_before_relaxing": "TiC, TiC at 2.2 Å", "on_the_relaxed_bare_face": "each element's outermost atom lies at a depth of 0.0 Å for C and 0.1 Å for Ti", "note": "The lattice lengths are the unstrained crystal's, and the bare levels the strained film's.", "bare_work_function_eV": 4.64}, "fit": "8 cells of TiC(100) on 1 of YInO₃(10-10), with [011] along [1-210], in 77.0 Å² and 216 atoms; the film is strained by +2.6% and +0.2% in the plane and −0.5% along its normal", "values": {"electron_barrier_eV": 0.98, "hole_barrier_eV": 2.59, "work_of_separation_J_per_m2": 1.09, "shortest_distance_across_A": 1.99, "interface_dipole_eV": 0.76}, "standard_errors": {"work_of_separation_J_per_m2": 0.01, "electron_barrier_eV": 0.01, "hole_barrier_eV": 0.01, "shortest_distance_across_A": 0.02}, "definitions": {"electron_barrier_eV": "The substrate's conduction edge less the Fermi level.", "hole_barrier_eV": "The Fermi level less the substrate's valence edge.", "work_of_separation_J_per_m2": "The energy to part the interface into two relaxed slabs, with the film still strained.", "shortest_distance_across_A": "The shortest distance between an atom of the substrate and one of the film.", "interface_dipole_eV": "How far joining raises the film's levels against the substrate's, from where a common vacuum level puts them.", "standard_errors": "Rough allowances for tied endings, a field in a slab, charge in r²SCAN's bands or a semimetal's gap on the k-mesh. They aren't statistical, and leave out the method's own error."}, "search": ["the learned potential PET-MAD, with D3's dispersion, relaxed 30 placings of 3 pairs of endings, and has a work of separation of 1.28 J/m² for this one", "YInO₃ ends, before relaxing and in one cell of its face, in Y₂In₂O₄, O₂ at 0.3 Å, Y₂In₂O₆ at 2.0 Å", "TiC ends, before relaxing and in one cell of its face, in TiC, TiC at 2.2 Å"], "other_endings": ["in the same DFT with YInO₃ ending in Y₂In₂O₆, Y₂In₂O₄ at 1.8 Å, O₂ at 2.0 Å, which ranks 0.03 J/m² behind: electron barrier 1.01 eV, hole barrier 2.56 eV, dipole +0.77 eV and work of separation 1.07 J/m², with a bare ionisation energy of 6.43 eV for YInO₃ and Ti–O nearest across (its joined cell's furthest atom, of O, moved 0.40 Å)", "in the same DFT with YInO₃ ending in Y₂In₂O₄, O₂ at 0.3 Å, Y₂In₂O₄ at 1.9 Å, O₂ at 2.1 Å, which ranks 0.09 J/m² behind: electron barrier 0.98 eV, hole barrier 2.59 eV, dipole +0.79 eV and work of separation 1.00 J/m², with a bare ionisation energy of 6.43 eV for YInO₃ and Ti–O nearest across (its joined cell's furthest atom, of O, moved 0.35 Å)", "another pair of endings ties with the first, in this ranking or in the potential's alone, so its values could have come first"], "bonding": "shortest distance across 1.99 Å (Ti–O, the film's atom first); contacts within 1.17 times their covalent radii and 0.7 Å of both atoms' shortest: Ti–O 2.6 per nm² at 1.99 Å, C–Y 2.6 per nm² at 2.66 Å, Ti–In 2.6 per nm² at 2.91 Å", "structure": {"cell_A": [[6.275, 0.0, 0.0], [0.0, 12.263, 0.0], [0.0, 0.0, 48.0]], "symbols": "O O Y Y In In O O O O Y Y In In O O O O O O O O Y Y In In O O O O O O Y Y In In O O O O Y Y In In O O O O O O O O Y Y In In O O O O O O Y Y In In O O O O Y Y In In O O O O O O O O Y Y O O In In O O O O Y Y In In O O O O Y Y In In O O O O O O O O Y Y In In O O O O Ti C Ti C Ti C Ti C Ti C Ti C Ti C Ti C Ti C Ti C Ti C Ti C Ti C Ti C Ti C Ti C Ti C Ti C Ti C Ti C Ti C Ti C Ti C Ti C Ti C Ti C Ti C Ti C Ti C Ti C Ti C Ti C Ti C Ti C Ti C Ti C Ti C Ti C Ti C Ti C Ti C Ti C Ti C Ti C Ti C Ti C Ti C Ti C", "substrate_atoms": 120, "positions_from_the_learned_potential_A": [[1.78, 0.9, 7.37], [4.5, 7.04, 7.37], [6.2, 5.66, 7.67], [0.07, 11.8, 7.67], [1.83, 2.91, 7.58], [4.45, 9.05, 7.58], [6.06, 3.37, 7.42], [0.22, 9.51, 7.42], [2.11, 4.93, 7.59], [4.17, 11.06, 7.59], [3.15, 0.07, 9.21], [3.12, 6.2, 9.21], [1.1, 9.0, 9.23], [5.17, 2.87, 9.23], [3.17, 8.61, 9.28], [3.11, 2.48, 9.28], [1.26, 11.14, 9.36], [5.02, 5.0, 9.36], [0.87, 6.9, 9.25], [5.4, 0.77, 9.25], [4.11, 11.11, 10.93], [2.17, 4.98, 10.92], [0.01, 11.89, 11.13], [6.27, 5.76, 11.13], [4.2, 9.01, 11.09], [2.08, 2.88, 11.1], [0.03, 9.33, 11.06], [6.25, 3.2, 11.06], [4.27, 6.94, 11.26], [2.01, 0.81, 11.26], [5.14, 0.8, 12.74], [1.14, 6.93, 12.74], [3.14, 5.76, 12.9], [3.14, 11.89, 12.9], [5.23, 2.88, 12.9], [1.05, 9.01, 12.9], [3.14, 3.23, 12.9], [3.14, 9.36, 12.9], [5.32, 4.98, 13.05], [0.96, 11.11, 13.05], [6.28, 0.06, 14.71], [6.28, 6.19, 14.71], [4.18, 9.01, 14.71], [2.09, 2.88, 14.71], [6.28, 8.61, 14.71], [6.28, 2.48, 14.71], [4.36, 11.11, 14.71], [1.92, 4.98, 14.71], [4.0, 6.93, 14.71], [2.28, 0.8, 14.71], [0.96, 11.11, 16.37], [5.32, 4.98, 16.37], [3.14, 11.89, 16.52], [3.14, 5.76, 16.52], [1.05, 9.01, 16.52], [5.23, 2.88, 16.52], [3.14, 9.36, 16.52], [3.14, 3.23, 16.52], [1.14, 6.93, 16.68], [5.14, 0.8, 16.68], [2.0, 0.8, 18.17], [4.28, 6.93, 18.17], [0.0, 5.76, 18.33], [0.0, 11.89, 18.33], [2.09, 2.88, 18.33], [4.18, 9.01, 18.33], [0.0, 3.23, 18.33], [0.0, 9.36, 18.33], [2.18, 4.98, 18.48], [4.1, 11.11, 18.48], [3.14, 0.06, 20.14], [3.14, 6.19, 20.14], [1.05, 9.01, 20.14], [5.23, 2.88, 20.14], [3.14, 8.61, 20.14], [3.14, 2.48, 20.14], [1.22, 11.11, 20.14], [5.06, 4.98, 20.14], [0.86, 6.93, 20.14], [5.41, 0.8, 20.14], [4.1, 11.11, 21.8], [2.18, 4.98, 21.8], [6.28, 11.89, 21.95], [6.28, 5.76, 21.95], [6.28, 9.36, 21.95], [6.28, 3.23, 21.95], [4.18, 9.01, 21.95], [2.09, 2.88, 21.95], [4.28, 6.93, 22.11], [2.0, 0.8, 22.11], [5.16, 0.82, 23.6], [1.12, 6.95, 23.6], [3.13, 5.76, 23.72], [3.15, 11.89, 23.72], [5.23, 2.88, 23.79], [1.04, 9.02, 23.79], [3.13, 3.21, 23.76], [3.15, 9.34, 23.76], [5.32, 4.97, 23.94], [0.96, 11.1, 23.94], [0.02, 0.05, 25.6], [6.26, 6.18, 25.6], [4.2, 9.01, 25.58], [2.08, 2.87, 25.58], [0.02, 8.59, 25.66], [6.25, 2.46, 25.65], [4.42, 11.14, 25.49], [1.85, 5.01, 25.49], [4.02, 6.91, 25.54], [2.26, 0.78, 25.54], [0.94, 11.15, 27.24], [5.34, 5.02, 27.25], [3.1, 11.77, 27.18], [3.18, 5.64, 27.18], [1.06, 9.08, 27.44], [5.22, 2.95, 27.44], [3.13, 9.52, 27.23], [3.16, 3.39, 27.22], [1.46, 7.02, 27.73], [4.82, 0.89, 27.73], [3.15, 8.73, 40.54], [1.58, 10.26, 40.63], [1.58, 10.26, 38.46], [3.15, 8.73, 38.48], [3.15, 8.73, 36.33], [1.58, 10.26, 36.34], [1.58, 10.27, 34.19], [3.15, 8.73, 34.19], [3.12, 8.71, 32.04], [1.57, 10.26, 32.04], [1.56, 10.32, 30.0], [3.16, 8.71, 29.95], [3.15, 5.67, 40.54], [1.58, 7.2, 40.63], [1.58, 7.2, 38.46], [3.15, 5.66, 38.48], [3.15, 5.67, 36.33], [1.58, 7.2, 36.34], [1.58, 7.2, 34.19], [3.15, 5.66, 34.18], [3.12, 5.68, 32.05], [1.58, 7.2, 32.04], [1.57, 7.15, 29.71], [3.17, 5.65, 29.83], [3.15, 2.6, 40.54], [1.58, 4.13, 40.63], [1.58, 4.13, 38.46], [3.15, 2.6, 38.48], [3.15, 2.6, 36.33], [1.58, 4.13, 36.34], [1.58, 4.13, 34.18], [3.14, 2.6, 34.19], [3.17, 2.58, 32.04], [1.58, 4.13, 32.02], [1.59, 4.1, 29.97], [3.14, 2.57, 29.95], [3.15, 11.8, 40.54], [1.58, 1.07, 40.63], [1.58, 1.07, 38.46], [3.15, 11.79, 38.48], [3.15, 11.8, 36.33], [1.58, 1.06, 36.34], [1.58, 1.07, 34.19], [3.14, 11.79, 34.18], [3.17, 11.81, 32.05], [1.57, 1.07, 32.03], [1.57, 1.08, 30.0], [3.12, 11.79, 29.83], [0.01, 8.73, 40.54], [4.72, 10.26, 40.63], [4.72, 10.26, 38.46], [0.01, 8.73, 38.48], [0.01, 8.73, 36.33], [4.72, 10.26, 36.34], [4.71, 10.26, 34.18], [0.01, 8.73, 34.17], [0.04, 8.72, 32.05], [4.71, 10.26, 32.02], [4.7, 10.23, 29.97], [0.01, 8.77, 29.75], [0.01, 5.67, 40.54], [4.72, 7.2, 40.63], [4.72, 7.2, 38.46], [0.01, 5.66, 38.48], [0.01, 5.67, 36.33], [4.72, 7.2, 36.34], [4.72, 7.2, 34.19], [0.01, 5.66, 34.19], [0.04, 5.69, 32.05], [4.72, 7.2, 32.03], [4.72, 7.21, 29.99], [0.02, 5.66, 29.97], [0.01, 2.6, 40.54], [4.72, 4.13, 40.63], [4.72, 4.13, 38.46], [0.01, 2.6, 38.48], [0.01, 2.6, 36.33], [4.72, 4.13, 36.34], [4.72, 4.14, 34.19], [0.01, 2.6, 34.17], [6.25, 2.59, 32.05], [4.72, 4.13, 32.04], [4.74, 4.18, 30.0], [0.0, 2.63, 29.75], [0.01, 11.8, 40.54], [4.72, 1.07, 40.63], [4.72, 1.07, 38.46], [0.01, 11.79, 38.48], [0.01, 11.8, 36.33], [4.72, 1.06, 36.34], [4.71, 1.07, 34.19], [0.01, 11.79, 34.19], [6.25, 11.82, 32.05], [4.71, 1.06, 32.04], [4.73, 1.02, 29.71], [6.27, 11.79, 29.97]], "relaxed_positions_A": [[1.78, 0.9, 7.37], [4.5, 7.04, 7.37], [6.2, 5.66, 7.67], [0.07, 11.8, 7.67], [1.83, 2.91, 7.58], [4.45, 9.05, 7.58], [6.06, 3.37, 7.42], [0.22, 9.51, 7.42], [2.11, 4.93, 7.59], [4.17, 11.06, 7.59], [3.15, 0.07, 9.21], [3.12, 6.2, 9.21], [1.1, 9.0, 9.23], [5.17, 2.87, 9.23], [3.17, 8.61, 9.28], [3.11, 2.48, 9.28], [1.26, 11.14, 9.36], [5.02, 5.0, 9.36], [0.87, 6.9, 9.25], [5.4, 0.77, 9.25], [4.11, 11.11, 10.93], [2.17, 4.98, 10.92], [0.01, 11.89, 11.13], [6.27, 5.76, 11.13], [4.2, 9.01, 11.09], [2.08, 2.88, 11.1], [0.03, 9.33, 11.06], [6.25, 3.2, 11.06], [4.27, 6.94, 11.26], [2.01, 0.81, 11.26], [5.14, 0.8, 12.74], [1.14, 6.93, 12.74], [3.14, 5.76, 12.9], [3.14, 11.89, 12.9], [5.23, 2.88, 12.9], [1.05, 9.01, 12.9], [3.14, 3.23, 12.9], [3.14, 9.36, 12.9], [5.32, 4.98, 13.05], [0.96, 11.11, 13.05], [6.28, 0.06, 14.71], [6.28, 6.19, 14.71], [4.18, 9.01, 14.71], [2.09, 2.88, 14.71], [6.28, 8.61, 14.71], [6.28, 2.48, 14.71], [4.36, 11.11, 14.71], [1.92, 4.98, 14.71], [4.0, 6.93, 14.71], [2.28, 0.8, 14.71], [0.96, 11.11, 16.37], [5.32, 4.98, 16.37], [3.14, 11.89, 16.52], [3.14, 5.76, 16.52], [1.05, 9.01, 16.52], [5.23, 2.88, 16.52], [3.14, 9.36, 16.52], [3.14, 3.23, 16.52], [1.14, 6.93, 16.68], [5.14, 0.8, 16.68], [2.0, 0.8, 18.17], [4.28, 6.93, 18.17], [0.0, 5.76, 18.33], [0.0, 11.89, 18.33], [2.09, 2.88, 18.33], [4.18, 9.01, 18.33], [0.0, 3.23, 18.33], [0.0, 9.36, 18.33], [2.18, 4.98, 18.48], [4.1, 11.11, 18.48], [3.14, 0.06, 20.14], [3.14, 6.19, 20.14], [1.05, 9.01, 20.14], [5.23, 2.88, 20.14], [3.14, 8.61, 20.14], [3.14, 2.48, 20.14], [1.22, 11.11, 20.14], [5.06, 4.98, 20.14], [0.86, 6.93, 20.14], [5.41, 0.8, 20.14], [4.1, 11.11, 21.8], [2.18, 4.98, 21.8], [6.28, 11.89, 21.95], [6.28, 5.76, 21.95], [6.28, 9.36, 21.95], [6.28, 3.23, 21.95], [4.18, 9.01, 21.95], [2.09, 2.88, 21.95], [4.28, 6.93, 22.11], [2.0, 0.8, 22.11], [5.15, 0.82, 23.59], [1.12, 6.95, 23.59], [3.12, 5.76, 23.72], [3.15, 11.89, 23.72], [5.23, 2.88, 23.79], [1.05, 9.01, 23.79], [3.13, 3.22, 23.76], [3.15, 9.35, 23.76], [5.32, 4.97, 23.93], [0.96, 11.1, 23.93], [0.02, 0.04, 25.59], [6.26, 6.17, 25.59], [4.21, 9.0, 25.58], [2.07, 2.87, 25.58], [0.03, 8.56, 25.66], [6.25, 2.43, 25.65], [4.43, 11.13, 25.48], [1.85, 5.0, 25.48], [4.01, 6.91, 25.54], [2.27, 0.78, 25.54], [0.95, 11.15, 27.23], [5.33, 5.02, 27.24], [3.11, 11.76, 27.18], [3.17, 5.63, 27.18], [1.07, 9.07, 27.44], [5.21, 2.94, 27.44], [3.13, 9.52, 27.23], [3.15, 3.38, 27.23], [1.47, 7.01, 27.74], [4.81, 0.88, 27.74], [3.14, 8.74, 40.56], [1.58, 10.27, 40.66], [1.58, 10.27, 38.49], [3.14, 8.74, 38.5], [3.14, 8.74, 36.35], [1.58, 10.27, 36.36], [1.57, 10.28, 34.21], [3.15, 8.74, 34.21], [3.12, 8.72, 32.07], [1.57, 10.26, 32.06], [1.55, 10.32, 30.03], [3.16, 8.72, 29.94], [3.14, 5.67, 40.56], [1.58, 7.2, 40.66], [1.58, 7.21, 38.49], [3.14, 5.67, 38.5], [3.14, 5.67, 36.35], [1.58, 7.2, 36.36], [1.58, 7.21, 34.21], [3.15, 5.67, 34.19], [3.12, 5.69, 32.07], [1.57, 7.2, 32.06], [1.57, 7.16, 29.73], [3.17, 5.66, 29.83], [3.14, 2.61, 40.56], [1.58, 4.14, 40.66], [1.58, 4.14, 38.49], [3.14, 2.61, 38.5], [3.14, 2.61, 36.35], [1.58, 4.14, 36.36], [1.58, 4.13, 34.21], [3.14, 2.61, 34.21], [3.17, 2.59, 32.07], [1.58, 4.14, 32.05], [1.59, 4.11, 30.0], [3.13, 2.59, 29.94], [3.14, 11.8, 40.56], [1.58, 1.07, 40.66], [1.58, 1.08, 38.49], [3.14, 11.8, 38.5], [3.14, 11.81, 36.35], [1.58, 1.07, 36.36], [1.58, 1.07, 34.21], [3.14, 11.8, 34.19], [3.17, 11.82, 32.07], [1.57, 1.08, 32.04], [1.57, 1.08, 30.01], [3.11, 11.79, 29.83], [0.01, 8.74, 40.56], [4.71, 10.27, 40.66], [4.71, 10.27, 38.49], [0.01, 8.74, 38.5], [0.01, 8.74, 36.35], [4.71, 10.27, 36.36], [4.71, 10.26, 34.21], [0.0, 8.74, 34.19], [0.03, 8.73, 32.08], [4.71, 10.27, 32.05], [4.7, 10.24, 30.0], [-0.0, 8.77, 29.75], [0.01, 5.67, 40.56], [4.71, 7.2, 40.66], [4.71, 7.21, 38.49], [0.01, 5.67, 38.5], [0.01, 5.67, 36.35], [4.71, 7.2, 36.36], [4.71, 7.21, 34.21], [0.0, 5.67, 34.21], [0.04, 5.69, 32.07], [4.72, 7.21, 32.04], [4.72, 7.21, 30.01], [0.01, 5.66, 29.97], [0.01, 2.61, 40.56], [4.71, 4.14, 40.66], [4.71, 4.14, 38.49], [0.01, 2.61, 38.5], [0.01, 2.61, 36.35], [4.71, 4.14, 36.36], [4.72, 4.15, 34.21], [0.01, 2.61, 34.19], [6.26, 2.6, 32.08], [4.72, 4.13, 32.06], [4.74, 4.19, 30.03], [0.02, 2.64, 29.75], [0.01, 11.8, 40.56], [4.71, 1.07, 40.66], [4.71, 1.08, 38.49], [0.01, 11.8, 38.5], [0.01, 11.81, 36.35], [4.71, 1.07, 36.36], [4.71, 1.07, 34.21], [0.01, 11.8, 34.21], [6.25, 11.82, 32.07], [4.71, 1.07, 32.06], [4.72, 1.02, 29.73], [6.28, 11.79, 29.97]], "largest_force_eV_per_A": 0.06}, "notes_on_the_results": {"known_limit": "Against measurements of liquid metals on crystals with a gap, this method's works of separation did worse than predicting no change. They are those of ideal, clean faces, and can be many times the measured ones, above all on diamond, SiC and nitrides. "}, "run_times": ["structure search with the learned potential PET-MAD and D3 (216 atoms): 567 s on 16 vCPUs (AMD EPYC).", "r²SCAN+rVV10 potentials and edges of a bulk crystal in our DFT code (30 atoms): 14 s on 16 vCPUs (Intel Xeon).", "HSE06 band edges of a bulk crystal in our DFT code (30 atoms): 16 s on 60 vCPUs (AMD EPYC).", "r²SCAN+rVV10 relaxation of a slab in our DFT code, 7 runs (96 to 216 atoms): 59 to 1,008 s each on 16 vCPUs (AMD EPYC, Intel Xeon).", "r²SCAN+rVV10 single point of a slab in our DFT code, 3 runs (216 atoms): 454 to 559 s each on 60 vCPUs (Intel Xeon).", "r²SCAN+rVV10 single point of a slab in our DFT code, 4 runs (96 to 120 atoms): 38 to 250 s each on 16 vCPUs (AMD EPYC)."]}